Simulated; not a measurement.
{"series": "Guests in IrSi, between the sites", "what_changes": "the guest", "about": "These values are gathered from the members' own records, and the series may have further members that aren't given here. A pair of members is compared in the methods that have both. The methods disagree on it if two put it in opposite orders, each by more than any stated margin, and it's otherwise too close to tell if one is within that margin. Signs are counted likewise. A percentage is null where the mean size is within the margin. Agreement between methods doesn't show that they're right.", "quantities": [{"quantity": "the solution energy from the guest's element, in eV", "methods_and_checks": ["Calculated in the DFT code at 0 K, at r²SCAN's structures, which began from a learned potential's search. The other methods are single points. These solution energies haven't been checked against measurements."], "members": [{"member": "Li", "r²SCAN": 0.47, "PBEsol": 0.51, "RPBE": 0.5, "optB86b-vdW": 0.39}, {"member": "Be", "r²SCAN": -0.1, "PBEsol": -0.01, "RPBE": -0.13, "optB86b-vdW": -0.12}, {"member": "Na", "note": "In its lowest form the guest has taken a host atom's site, and pushed that atom out.", "r²SCAN": 3.15, "PBEsol": 3.44, "RPBE": 3.13, "optB86b-vdW": 3.01}, {"member": "Mg", "note": "In its lowest form the guest has taken a host atom's site, and pushed that atom out.", "r²SCAN": 1.59, "PBEsol": 1.84, "RPBE": 1.5, "optB86b-vdW": 1.48}, {"member": "Al", "r²SCAN": 1.18, "PBEsol": 1.49, "RPBE": 1.17, "optB86b-vdW": 1.16}, {"member": "Ti", "note": "In its lowest form the guest has taken a host atom's site, and pushed that atom out.", "r²SCAN": 0.99, "PBEsol": 1.3, "RPBE": 0.92, "optB86b-vdW": 0.94}, {"member": "V", "r²SCAN": 1.54, "PBEsol": 1.84, "RPBE": 1.47, "optB86b-vdW": 1.44}, {"member": "Cr", "r²SCAN": 1.97, "PBEsol": 2.07, "RPBE": 1.73, "optB86b-vdW": 1.73}, {"member": "Mn", "r²SCAN": 1.55, "PBEsol": 1.64, "RPBE": 1.38, "optB86b-vdW": 1.36}, {"member": "Fe", "r²SCAN": 1.48, "PBEsol": 1.19, "RPBE": 1.15, "optB86b-vdW": 1.03}, {"member": "Co", "r²SCAN": 1.07, "PBEsol": 0.78, "RPBE": 0.85, "optB86b-vdW": 0.72}, {"member": "Ni", "r²SCAN": 0.81, "PBEsol": 0.7, "RPBE": 0.76, "optB86b-vdW": 0.66}, {"member": "Cu", "r²SCAN": 1.6, "PBEsol": 1.59, "RPBE": 1.61, "optB86b-vdW": 1.53}, {"member": "Zn", "r²SCAN": 2.09, "PBEsol": 2.2, "RPBE": 2.15, "optB86b-vdW": 2.06}, {"member": "Ga", "note": "In its lowest form the guest has taken a host atom's site, and pushed that atom out.", "r²SCAN": 1.94, "PBEsol": 2.05, "RPBE": 1.94, "optB86b-vdW": 1.96}, {"member": "Ge", "note": "In its lowest form the guest has taken a host atom's site, and pushed that atom out. Its own record lists a doubt.", "r²SCAN": 2.43, "PBEsol": 2.48, "RPBE": 2.33, "optB86b-vdW": 2.34}, {"member": "Nb", "note": "In its lowest form the guest has taken a host atom's site, and pushed that atom out.", "r²SCAN": 2.14, "PBEsol": 2.42, "RPBE": 1.95, "optB86b-vdW": 2.02}, {"member": "Mo", "r²SCAN": 3.18, "PBEsol": 3.23, "RPBE": 2.82, "optB86b-vdW": 2.86}, {"member": "Ru", "r²SCAN": 2.3, "PBEsol": 2.34, "RPBE": 2.04, "optB86b-vdW": 2.07}, {"member": "Rh", "note": "In its lowest form the guest has taken a host atom's site, and pushed that atom out.", "r²SCAN": 1.81, "PBEsol": 1.8, "RPBE": 1.57, "optB86b-vdW": 1.61}, {"member": "Pd", "note": "In its lowest form the guest has taken a host atom's site, and pushed that atom out.", "r²SCAN": 1.83, "PBEsol": 1.8, "RPBE": 1.6, "optB86b-vdW": 1.6}, {"member": "Ag", "note": "In its lowest form the guest has taken a host atom's site, and pushed that atom out.", "r²SCAN": 2.97, "PBEsol": 2.93, "RPBE": 2.72, "optB86b-vdW": 2.68}, {"member": "Cd", "note": "In its lowest form the guest has taken a host atom's site, and pushed that atom out.", "r²SCAN": 3.51, "PBEsol": 3.55, "RPBE": 3.35, "optB86b-vdW": 3.22}, {"member": "In", "note": "In its lowest form the guest has taken a host atom's site, and pushed that atom out.", "r²SCAN": 2.78, "PBEsol": 3.04, "RPBE": 2.79, "optB86b-vdW": 2.74}, {"member": "Sn", "note": "In its lowest form the guest has taken a host atom's site, and pushed that atom out.", "r²SCAN": 2.74, "PBEsol": 2.99, "RPBE": 2.74, "optB86b-vdW": 2.76}, {"member": "Sb", "note": "In its lowest form the guest has taken a host atom's site, and pushed that atom out.", "r²SCAN": 2.9, "PBEsol": 3.1, "RPBE": 2.84, "optB86b-vdW": 2.86}, {"member": "Ta", "note": "In its lowest form the guest has taken a host atom's site, and pushed that atom out.", "r²SCAN": 2.08, "PBEsol": 2.39, "RPBE": 1.89, "optB86b-vdW": 1.98}, {"member": "W", "r²SCAN": 3.57, "PBEsol": 3.62, "RPBE": 3.21, "optB86b-vdW": 3.24}, {"member": "Re", "r²SCAN": 2.99, "PBEsol": 3.24, "RPBE": 2.71, "optB86b-vdW": 2.77}, {"member": "Os", "r²SCAN": 2.85, "PBEsol": 3.03, "RPBE": 2.58, "optB86b-vdW": 2.63}, {"member": "Pt", "note": "In its lowest form the guest has taken a host atom's site, and pushed that atom out.", "r²SCAN": 1.79, "PBEsol": 1.84, "RPBE": 1.57, "optB86b-vdW": 1.6}, {"member": "Au", "note": "In its lowest form the guest has taken a host atom's site, and pushed that atom out.", "r²SCAN": 2.79, "PBEsol": 2.76, "RPBE": 2.52, "optB86b-vdW": 2.51}], "agreement": {"margin": 0.05, "all methods": {"on_each_member's_sign": {"agree": 31, "disagree": 0, "too_close_to_tell": 1}, "on_each_pair's_order": {"agree": 446, "disagree": 18, "too_close_to_tell": 32}}, "PBEsol against r²SCAN": {"on_each_member's_sign": {"agree": 31, "disagree": 0, "too_close_to_tell": 1}, "on_each_pair's_order": {"agree": 459, "disagree": 9, "too_close_to_tell": 28}, "mean_difference": 0.1, "mean_absolute_difference_as_percent_of_the_mean_size": 7.3, "mean_absolute_difference_in_changes_between_members_as_percent_of_their_mean_size": 17.5}, "RPBE against r²SCAN": {"on_each_member's_sign": {"agree": 32, "disagree": 0}, "on_each_pair's_order": {"agree": 459, "disagree": 9, "too_close_to_tell": 28}, "mean_difference": -0.145, "mean_absolute_difference_as_percent_of_the_mean_size": 7.3, "mean_absolute_difference_in_changes_between_members_as_percent_of_their_mean_size": 14.1}, "optB86b-vdW against r²SCAN": {"on_each_member's_sign": {"agree": 32, "disagree": 0}, "on_each_pair's_order": {"agree": 462, "disagree": 8, "too_close_to_tell": 26}, "mean_difference": -0.161, "mean_absolute_difference_as_percent_of_the_mean_size": 7.9, "mean_absolute_difference_in_changes_between_members_as_percent_of_their_mean_size": 13.4}}}, {"quantity": "the migration barrier as an interstitial, along the easiest direction, in eV", "methods_and_checks": ["Calculated in the DFT code at 0 K, at r²SCAN's structures, which began from a learned potential's search. The other methods are single points. Interstitials' barriers in compounds haven't been checked against measurements."], "members": [{"member": "Li", "r²SCAN": 1.47, "PBEsol": 1.42, "RPBE": 1.37, "optB86b-vdW": 1.52}, {"member": "Be", "r²SCAN": 1.64, "PBEsol": 1.65, "RPBE": 1.56, "optB86b-vdW": 1.58}, {"member": "Na", "note": "In its lowest form the guest has taken a host atom's site, and pushed that atom out.", "r²SCAN": 1.92, "PBEsol": 1.72, "RPBE": 1.93, "optB86b-vdW": 1.77}, {"member": "Mg", "note": "In its lowest form the guest has taken a host atom's site, and pushed that atom out.", "r²SCAN": 1.25, "PBEsol": 1.13, "RPBE": 1.24, "optB86b-vdW": 1.15}, {"member": "Al", "r²SCAN": 0.6, "PBEsol": 0.38, "RPBE": 0.48, "optB86b-vdW": 0.54}, {"member": "Ti", "note": "In its lowest form the guest has taken a host atom's site, and pushed that atom out.", "r²SCAN": 1.31, "PBEsol": 1.18, "RPBE": 1.26, "optB86b-vdW": 1.18}, {"member": "V", "r²SCAN": 1.65, "PBEsol": 1.63, "RPBE": 1.58, "optB86b-vdW": 1.67}, {"member": "Cr", "r²SCAN": 1.61, "PBEsol": 1.95, "RPBE": 1.79, "optB86b-vdW": 2.03}, {"member": "Mn", "r²SCAN": 1.35, "PBEsol": 1.85, "RPBE": 1.62, "optB86b-vdW": 1.87}, {"member": "Fe", "r²SCAN": 1.84, "PBEsol": 2.2, "RPBE": 1.99, "optB86b-vdW": 2.27}, {"member": "Co", "r²SCAN": 2.01, "PBEsol": 2.34, "RPBE": 2.12, "optB86b-vdW": 2.37}, {"member": "Ni", "r²SCAN": 1.96, "PBEsol": 1.84, "RPBE": 1.78, "optB86b-vdW": 1.92}, {"member": "Cu", "r²SCAN": 1.13, "PBEsol": 1.01, "RPBE": 0.98, "optB86b-vdW": 1.09}, {"member": "Zn", "r²SCAN": 0.4, "PBEsol": 0.27, "RPBE": 0.27, "optB86b-vdW": 0.37}, {"member": "Ga", "note": "In its lowest form the guest has taken a host atom's site, and pushed that atom out.", "r²SCAN": 0.55, "PBEsol": 0.55, "RPBE": 0.54, "optB86b-vdW": 0.47}, {"member": "Ge", "note": "In its lowest form the guest has taken a host atom's site, and pushed that atom out. Its own record lists a doubt.", "r²SCAN": 1.06, "PBEsol": 1.01, "RPBE": 0.98, "optB86b-vdW": 0.96}, {"member": "Nb", "note": "In its lowest form the guest has taken a host atom's site, and pushed that atom out.", "r²SCAN": 1.68, "PBEsol": 1.64, "RPBE": 1.58, "optB86b-vdW": 1.62}, {"member": "Mo", "r²SCAN": 1.5, "PBEsol": 1.48, "RPBE": 1.46, "optB86b-vdW": 1.53}, {"member": "Ru", "r²SCAN": 1.88, "PBEsol": 1.8, "RPBE": 1.84, "optB86b-vdW": 1.98}, {"member": "Rh", "note": "In its lowest form the guest has taken a host atom's site, and pushed that atom out.", "r²SCAN": 1.61, "PBEsol": 1.53, "RPBE": 1.58, "optB86b-vdW": 1.68}, {"member": "Pd", "note": "In its lowest form the guest has taken a host atom's site, and pushed that atom out.", "r²SCAN": 1.54, "PBEsol": 1.32, "RPBE": 1.51, "optB86b-vdW": 1.57}, {"member": "Ag", "note": "In its lowest form the guest has taken a host atom's site, and pushed that atom out.", "r²SCAN": 1.54, "PBEsol": 1.34, "RPBE": 1.52, "optB86b-vdW": 1.41}, {"member": "Cd", "note": "In its lowest form the guest has taken a host atom's site, and pushed that atom out.", "r²SCAN": 1.69, "PBEsol": 1.55, "RPBE": 1.6, "optB86b-vdW": 1.62}, {"member": "In", "note": "In its lowest form the guest has taken a host atom's site, and pushed that atom out.", "r²SCAN": 2.24, "PBEsol": 1.96, "RPBE": 2.03, "optB86b-vdW": 2.16}, {"member": "Sn", "note": "In its lowest form the guest has taken a host atom's site, and pushed that atom out.", "r²SCAN": 2.44, "PBEsol": 2.18, "RPBE": 2.12, "optB86b-vdW": 2.25}, {"member": "Sb", "note": "In its lowest form the guest has taken a host atom's site, and pushed that atom out.", "r²SCAN": 2.86, "PBEsol": 2.71, "RPBE": 2.54, "optB86b-vdW": 2.61}, {"member": "Ta", "note": "In its lowest form the guest has taken a host atom's site, and pushed that atom out.", "r²SCAN": 1.59, "PBEsol": 1.57, "RPBE": 1.52, "optB86b-vdW": 1.53}, {"member": "W", "r²SCAN": 1.51, "PBEsol": 1.55, "RPBE": 1.45, "optB86b-vdW": 1.52}, {"member": "Re", "r²SCAN": 2.2, "PBEsol": 1.91, "RPBE": 2.13, "optB86b-vdW": 2.19}, {"member": "Os", "r²SCAN": 2.14, "PBEsol": 1.92, "RPBE": 2.07, "optB86b-vdW": 2.15}, {"member": "Pt", "note": "In its lowest form the guest has taken a host atom's site, and pushed that atom out.", "r²SCAN": 1.73, "PBEsol": 1.48, "RPBE": 1.64, "optB86b-vdW": 1.72}, {"member": "Au", "note": "In its lowest form the guest has taken a host atom's site, and pushed that atom out.", "r²SCAN": 1.52, "PBEsol": 1.37, "RPBE": 1.46, "optB86b-vdW": 1.43}], "agreement": {"margin": 0.05, "all methods": {"on_each_member's_sign": {"agree": 32, "disagree": 0}, "on_each_pair's_order": {"agree": 393, "disagree": 48, "too_close_to_tell": 55}}, "PBEsol against r²SCAN": {"on_each_member's_sign": {"agree": 32, "disagree": 0}, "on_each_pair's_order": {"agree": 404, "disagree": 35, "too_close_to_tell": 57}, "mean_difference": -0.0619, "mean_absolute_difference_as_percent_of_the_mean_size": 10.0, "mean_absolute_difference_in_changes_between_members_as_percent_of_their_mean_size": 35.2}, "RPBE against r²SCAN": {"on_each_member's_sign": {"agree": 32, "disagree": 0}, "on_each_pair's_order": {"agree": 423, "disagree": 15, "too_close_to_tell": 58}, "mean_difference": -0.0587, "mean_absolute_difference_as_percent_of_the_mean_size": 6.5, "mean_absolute_difference_in_changes_between_members_as_percent_of_their_mean_size": 22.2}, "optB86b-vdW against r²SCAN": {"on_each_member's_sign": {"agree": 32, "disagree": 0}, "on_each_pair's_order": {"agree": 409, "disagree": 32, "too_close_to_tell": 55}, "mean_difference": 0.00969, "mean_absolute_difference_as_percent_of_the_mean_size": 7.4, "mean_absolute_difference_in_changes_between_members_as_percent_of_their_mean_size": 31.4}}}]}